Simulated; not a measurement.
{"formula": "Ca2RuIrSi2", "space_group": "P-4m2", "property": "Bader charges", "method": {"name": "r²SCAN, with Bader's analysis of the density", "program": "our DFT code", "known_error": "In our tests on over 100 crystals, our DFT code's and VASP's mean charges of an element differed by 0.01 e in the median, and by about 0.3 e at most, in perchlorates, where our DFT code's match a calculation with all the electrons."}, "notes": ["A Bader charge is not an oxidation state: in a salt it's usually smaller, and in an alloy it also counts how the atoms share the space.", "Our own script averages the atoms' charges, and gives any maximum of the density on a bond between two like atoms of a non-metal or metalloid to those atoms.", "Electrons between the atoms, as in an electride, count as an atom's unless the density has a maximum there.", "The values leave out spin–orbit coupling."], "values": {"mean_charges_e": {"Ca": 1.35, "Ru": -0.92, "Ir": -1.76, "Si": -0.01}, "mean_basin_volumes_Å3": {"Ca": 15.0, "Ru": 19.7, "Ir": 23.5, "Si": 22.9}}, "structure": {"cell": {"a": 4.187, "c": 6.781}, "sites": [["Ca", "2g", 0, 0.5, 0.3257], ["Ru", "1a", 0, 0, 0], ["Ir", "1b", 0.5, 0.5, 0], ["Si", "2g", 0, 0.5, 0.8239]], "relaxed_in": "r²SCAN", "starting_structure": "a guess, made by putting other elements into another crystal's structure, and relaxing or resizing it with learned potentials"}, "ground_state": {"method": "r²SCAN", "program": "our DFT code", "energy_above_hull_meV_per_atom": 0, "magnetic_order": "none"}, "run_times": {"this_property": ["Our DFT code, r²SCAN single point with Bader charges (6 atoms, 720 k-points): 39 s on 4 vCPUs (AMD EPYC)."]}}